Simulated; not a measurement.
{"material": "Fm-3m PbS(100) on P-4m2 Ga₂AsP(100) [zincblende (110)]", "family": "junctions of semiconductors and insulators", "design": {"substrate": "Ga2AsP", "film": "PbS", "fit": 1}, "method": "One abrupt interface between two stoichiometric slabs in vacuum, at 0 K, with the film strained to the substrate. Indices are on the axes of each space group's standard setting. Each crystal was relaxed beforehand in r²SCAN+rVV10 in VASP. The learned potential PET-MAD ranked its faces and endings, and with D3 chose the arrangement, and but for magnetic metals and some other magnets set the film's thinning and inner displacements and each slab's far face, which DFT holds as they are. r²SCAN+rVV10 in our DFT code (PAW, 480 eV, dipole correction) relaxed up to 6 Å on each side of the interface, and the same atoms of each slab alone, for up to three pairs of endings. The values are those of the pair with the highest work of separation less the cost of its two cuts, which is the potential's less what the bare slabs gain in DFT. Band edges are those of the unstrained bulk crystals in HSE06, plus any spin–orbit shift, lined up by the atoms' potentials in each slab's middle, and followed to the interface along any field there. The spin–orbit shifts of PbS are HSE06's own, on that build. They're how far the whole zone's edges move, against the mean potential, when the coupling is turned on. The spin–orbit shifts of Ga₂AsP are from r²SCAN in VASP.", "check_against_measurements": {"summary": "The valence offsets were compared with published measurements on 103 pairs, whatever face was measured, and the conduction offsets on 40, many of them derived from measured gaps. They were 0.91 and 0.93 eV off (root mean square). Half of the valence offsets were within 0.38 eV, but 19 missed by over 1 eV, and the worst by 3.9 eV. Sorted afterwards, those with a face that is said to be made neutral by a partly filled plane, or with a warning of a field, did no better than predicting no change, and those with a gap of over 6 eV were about 1.2 eV off. The work and the dipole are unchecked. About a fifth of the library was added after this comparison: most of its magnets, ordered alloys and semimetals, every crystal of over 24 atoms, and those with Pr, Nd or a noble gas.", "properties": {"valence offset": {"bar": "missed, with a mean error in a change of 0.92 eV, against a bar of 0.35 and 1.76 for predicting no change", "least_change_taken_as_resolved": "0.95 eV"}, "conduction offset": {"bar": "missed, with a mean error in a change of 0.70 eV, against a bar of 0.35 and 1.42 for predicting no change", "least_change_taken_as_resolved": "0.95 eV"}}}, "known_limit": "Our DFT code often warns that a k-mesh, which is shifted off Γ, lacks the crystal's symmetry. For 107 bulk crystals with that warning, the HSE06 gaps were within 0.1 eV of VASP's. Its effect on the slabs is untested.", "warnings": ["Under this face, Ga₂AsP's ordered cell has planes with unlike shares of As and P, where a random alloy's are alike. So its bare levels and the values belong to this ordering and ending, and needn't be the alloy's.", "Ga₂AsP is a small ordered cell, which stands for a crystal whose mixed atoms are usually disordered. Its gap and band edges may differ from a random one's by a few tenths of an eV.", "Nothing tests how far the two crystals would react in time, or whether this interface could be grown. Other faces, endings or oxygen contents can give very different values."], "caution": "Some of these results are doubtful; see the notes after them.", "substrate": {"formula": "Ga2AsP", "space_group": "P-4m2", "lattice_lengths_A": [3.912, 3.912, 5.561], "face": "(100)", "cells_in_the_ending": 1, "outer_planes_before_relaxing": "GaP, GaAs at 2.0 Å", "on_the_relaxed_bare_face": "each element's outermost atom lies at a depth of 0.0 Å for P, 0.5 Å for Ga and 2.1 Å for As", "hse06_gap_eV": 1.76, "r2scan_rvv10_gap_without_spin_orbit_coupling_eV": 1.45, "spin_orbit_coupling_included": true, "bare_ionisation_energy_eV": 5.4, "bare_electron_affinity_eV": 3.64}, "film": {"formula": "PbS", "space_group": "Fm-3m", "lattice_lengths_A": [5.944, 5.944, 5.944], "face": "(100)", "cells_in_the_ending": 1, "outer_planes_before_relaxing": "PbS, PbS at 3.0 Å", "on_the_relaxed_bare_face": "each element's outermost atom lies at a depth of 0.0 Å for Pb and 0.0 Å for S", "note": "The lattice lengths are the unstrained crystal's, and the bare levels the strained film's.", "hse06_gap_eV": 0.3, "r2scan_rvv10_gap_without_spin_orbit_coupling_eV": 0.59, "spin_orbit_coupling_included": true, "bare_ionisation_energy_eV": 4.47, "bare_electron_affinity_eV": 4.17}, "fit": "6 cells of PbS(100) on 5 of Ga₂AsP(100), with [01-3] along [02-1], in 108.8 Å² and 216 atoms; the film is strained by +4.1% and −1.4% in the plane and −0.2% along its normal", "values": {"valence_offset_eV": 0.04, "conduction_offset_eV": -1.42, "work_of_separation_J_per_m2": 0.45, "shortest_distance_across_A": 2.34, "interface_dipole_eV": -0.89, "alignment": "between types I and II, as the two valence edges are nearly level"}, "standard_errors": {}, "definitions": {"valence_offset_eV": "The film's valence edge less the substrate's.", "conduction_offset_eV": "The film's conduction edge less the substrate's.", "work_of_separation_J_per_m2": "The energy to part the interface into two relaxed slabs, with the film still strained.", "shortest_distance_across_A": "The shortest distance between an atom of the substrate and one of the film.", "interface_dipole_eV": "How far joining raises the film's levels against the substrate's, from where a common vacuum level puts them."}, "search": ["the learned potential PET-MAD, with D3's dispersion, relaxed 32 placings of 2 pairs of endings, and has a work of separation of 0.43 J/m² for this one", "Ga₂AsP ends, before relaxing and in one cell of its face, in GaP, GaAs at 2.0 Å", "PbS ends, before relaxing and in one cell of its face, in PbS, PbS at 3.0 Å", "Ga₂AsP's indices are on its ordered cell's axes, and its (100) is the (110) face of its parent zincblende"], "other_endings": ["in the same DFT with Ga₂AsP ending in GaAs, GaP at 2.0 Å, which ranks 0.08 J/m² behind: valence offset +0.07 eV, conduction offset −1.39 eV, dipole −0.84 eV and work of separation 0.37 J/m², with a bare ionisation energy of 5.38 eV for Ga₂AsP and S–Ga nearest across (its joined cell's furthest atom, of S, moved 1.32 Å; less sure, for a rearranged joined cell)"], "bonding": "shortest distance across 2.34 Å (S–Ga, the film's atom first); contacts within 1.17 times their covalent radii and 0.7 Å of both atoms' shortest: S–Ga 1.8 per nm² at 2.34 Å, Pb–P 0.9 per nm² at 2.86 Å", "structure": {"cell_A": [[-7.824, 5.561, 0.0], [-3.912, -11.122, 0.0], [0.0, 0.0, 60.48]], "symbols": "Ga As Ga P Ga As Ga P Ga As Ga P Ga As Ga P Ga As Ga P Ga As Ga P Ga As Ga P Ga As Ga P Ga As Ga P Ga As Ga P Ga As Ga P Ga As Ga P Ga As Ga P Ga As Ga P Ga As Ga P Ga As Ga P Ga As Ga P Ga As Ga P Ga As Ga P Ga As Ga P Ga As Ga P Ga As Ga P Ga As Ga P Ga As Ga P Ga As Ga P Ga As Ga P Ga As Ga P Ga As Ga P Ga As Ga P Ga As Ga P Pb S Pb S Pb S Pb S Pb S Pb S Pb S Pb S Pb S Pb S Pb S Pb S Pb S Pb S Pb S Pb S Pb S Pb S Pb S Pb S Pb S Pb S Pb S Pb S Pb S Pb S Pb S Pb S Pb S Pb S Pb S Pb S Pb S Pb S Pb S Pb S Pb S Pb S Pb S Pb S Pb S Pb S Pb S Pb S Pb S Pb S Pb S Pb S", "substrate_atoms": 120, "positions_from_the_learned_potential_A": [[-5.87, -1.01, 8.24], [-7.82, -5.39, 7.51], [-7.82, -4.13, 9.63], [-5.86, -2.78, 9.77], [-5.86, -1.41, 11.72], [-7.82, -5.52, 11.67], [-7.82, -4.12, 13.65], [-5.87, -2.78, 13.65], [-5.87, -1.44, 15.61], [-7.82, -5.56, 15.61], [-7.82, -4.12, 17.56], [-5.87, -2.78, 17.56], [-5.87, -1.44, 19.52], [-7.82, -5.56, 19.52], [-7.82, -4.12, 21.48], [-5.87, -2.78, 21.48], [-5.87, -1.44, 23.43], [-7.82, -5.56, 23.43], [-7.81, -4.11, 25.36], [-5.86, -2.75, 25.39], [-5.87, -1.38, 27.36], [-7.83, -5.63, 27.28], [-7.83, -3.83, 28.8], [-5.9, -2.67, 29.36], [-9.78, -6.57, 8.24], [-7.82, 0.17, 7.51], [-7.82, 1.43, 9.63], [-5.86, 2.78, 9.77], [-5.86, 4.15, 11.72], [-7.82, 0.04, 11.67], [-7.82, 1.44, 13.65], [-5.87, 2.78, 13.65], [-5.87, 4.12, 15.61], [-7.82, 0.0, 15.61], [-7.82, 1.44, 17.56], [-5.87, 2.78, 17.56], [-5.87, 4.12, 19.52], [-7.82, 0.0, 19.52], [-7.82, 1.44, 21.48], [-5.87, 2.78, 21.48], [-5.87, 4.12, 23.43], [-7.82, 0.0, 23.43], [-7.83, 1.44, 25.4], [-5.87, 2.78, 25.39], [-5.9, 4.09, 27.38], [-7.84, 0.03, 27.37], [-7.8, 1.43, 29.37], [-5.89, 2.83, 29.34], [-1.96, -1.01, 8.24], [-3.91, -5.39, 7.51], [-3.91, -4.13, 9.63], [-1.95, -2.78, 9.77], [-1.95, -1.41, 11.72], [-3.91, -5.52, 11.67], [-3.91, -4.12, 13.65], [-1.96, -2.78, 13.65], [-1.96, -1.44, 15.61], [-3.91, -5.56, 15.61], [-3.91, -4.12, 17.56], [-1.96, -2.78, 17.56], [-1.96, -1.44, 19.52], [-3.91, -5.56, 19.52], [-3.91, -4.12, 21.48], [-1.96, -2.78, 21.48], [-1.96, -1.44, 23.43], [-3.91, -5.56, 23.43], [-3.9, -4.09, 25.34], [-1.95, -2.76, 25.39], [-2.01, -1.46, 27.4], [-3.9, -5.63, 27.24], [-4.01, -3.88, 28.82], [-2.05, -2.8, 29.38], [-5.87, -6.57, 8.24], [-3.91, 0.17, 7.51], [-3.91, 1.43, 9.63], [-5.86, -8.34, 9.77], [-5.86, -6.97, 11.72], [-3.91, 0.04, 11.67], [-3.91, 1.44, 13.65], [-5.87, -8.34, 13.65], [-5.87, -7.0, 15.61], [-3.91, 0.0, 15.61], [-3.91, 1.44, 17.56], [-5.87, -8.34, 17.56], [-5.87, -7.0, 19.52], [-3.91, 0.0, 19.52], [-3.91, 1.44, 21.48], [-5.87, -8.34, 21.48], [-5.87, -7.0, 23.43], [-3.91, 0.0, 23.43], [-3.93, 1.4, 25.44], [-5.88, -8.38, 25.35], [-5.86, -7.03, 27.27], [-3.9, 0.04, 27.49], [-3.83, 1.65, 29.4], [-5.8, -8.1, 29.34], [-9.78, -1.01, 8.24], [-3.91, -10.95, 7.51], [-3.91, -9.69, 9.63], [-9.78, -2.78, 9.77], [-9.78, -1.41, 11.72], [-3.91, -11.08, 11.67], [-3.91, -9.68, 13.65], [-9.78, -2.78, 13.65], [-9.78, -1.44, 15.61], [0.0, 0.0, 15.61], [-3.91, -9.68, 17.56], [-9.78, -2.78, 17.56], [-9.78, -1.44, 19.52], [0.0, 0.0, 19.52], [-3.91, -9.68, 21.48], [-9.78, -2.78, 21.48], [-9.78, -1.44, 23.43], [0.0, 0.0, 23.43], [-3.92, -9.71, 25.4], [-9.79, -2.8, 25.37], [-9.73, -1.46, 27.33], [-0.03, -0.03, 27.4], [-3.87, -9.31, 28.93], [-9.72, -2.65, 29.39], [-3.18, 1.64, 52.97], [-3.88, -10.43, 52.94], [-4.02, -10.41, 50.17], [-3.01, 1.64, 50.21], [-3.06, 1.64, 47.07], [-4.04, -10.41, 47.07], [-4.04, -10.41, 44.11], [-3.06, 1.64, 44.11], [-3.06, 1.64, 41.14], [-4.04, -10.41, 41.14], [-4.04, -10.41, 38.17], [-3.06, 1.64, 38.17], [-3.18, 1.59, 35.26], [-3.95, -10.33, 35.03], [-3.82, -10.41, 32.25], [-3.51, 1.06, 31.64], [-5.14, -3.92, 52.97], [-1.93, -4.87, 52.94], [-2.07, -4.85, 50.17], [-4.97, -3.92, 50.21], [-5.01, -3.92, 47.07], [-2.08, -4.85, 47.07], [-2.08, -4.85, 44.11], [-5.01, -3.92, 44.11], [-5.01, -3.92, 41.14], [-2.08, -4.85, 41.14], [-2.08, -4.85, 38.17], [-5.01, -3.92, 38.17], [-5.13, -3.94, 35.11], [-1.89, -4.81, 35.1], [-2.19, -4.85, 32.3], [-5.35, -4.26, 32.33], [-7.09, -0.21, 52.97], [-3.88, -1.16, 52.94], [-4.02, -1.14, 50.17], [-6.92, -0.21, 50.21], [-6.97, -0.21, 47.07], [-4.04, -1.14, 47.07], [-4.04, -1.14, 44.11], [-6.97, -0.21, 44.11], [-6.97, -0.21, 41.14], [-4.04, -1.14, 41.14], [-4.04, -1.14, 38.17], [-6.97, -0.21, 38.17], [-6.94, -0.17, 35.31], [-3.98, -1.15, 35.2], [-3.53, -1.63, 31.66], [-7.5, 0.24, 31.36], [-1.22, -2.06, 52.97], [-5.84, 2.55, 52.94], [-5.98, 2.57, 50.17], [-1.06, -2.07, 50.21], [-1.1, -2.06, 47.07], [-5.99, 2.57, 47.07], [-5.99, 2.57, 44.11], [-1.1, -2.06, 44.11], [-1.1, -2.06, 41.14], [-5.99, 2.57, 41.14], [-5.99, 2.57, 38.17], [-1.1, -2.06, 38.17], [-1.2, -1.99, 35.2], [-5.88, 2.52, 35.28], [-6.05, 2.61, 32.16], [-0.88, -1.86, 32.49], [-9.05, -5.77, 52.97], [-5.84, -6.72, 52.94], [-5.98, -6.7, 50.17], [-8.88, -5.77, 50.21], [-8.93, -5.77, 47.07], [-5.99, -6.7, 47.07], [-5.99, -6.7, 44.11], [-8.93, -5.77, 44.11], [-8.93, -5.77, 41.14], [-5.99, -6.7, 41.14], [-5.99, -6.7, 38.17], [-8.93, -5.77, 38.17], [-8.92, -5.74, 35.14], [-5.99, -6.72, 35.26], [-5.91, -6.89, 32.18], [-9.0, -5.55, 32.29], [-3.18, -7.62, 52.97], [-7.8, -3.01, 52.94], [-7.94, -3.0, 50.17], [-3.01, -7.63, 50.21], [-3.06, -7.63, 47.07], [-7.95, -2.99, 47.07], [-7.95, -2.99, 44.11], [-3.06, -7.63, 44.11], [-3.06, -7.63, 41.14], [-7.95, -2.99, 41.14], [-7.95, -2.99, 38.17], [-3.06, -7.63, 38.17], [-3.17, -7.56, 35.17], [-7.87, -2.99, 35.14], [-7.88, -3.03, 32.24], [-3.18, -7.41, 32.44]], "relaxed_positions_A": [[-5.87, -1.01, 8.24], [-7.82, -5.39, 7.51], [-7.82, -4.13, 9.63], [-5.86, -2.78, 9.77], [-5.86, -1.41, 11.72], [-7.82, -5.52, 11.67], [-7.82, -4.12, 13.65], [-5.87, -2.78, 13.65], [-5.87, -1.44, 15.61], [-7.82, -5.56, 15.61], [-7.82, -4.12, 17.56], [-5.87, -2.78, 17.56], [-5.87, -1.44, 19.52], [-7.82, -5.56, 19.52], [-7.82, -4.12, 21.48], [-5.87, -2.78, 21.48], [-5.87, -1.44, 23.43], [-7.82, -5.56, 23.43], [-7.82, -4.11, 25.37], [-5.87, -2.75, 25.4], [-5.87, -1.38, 27.36], [-7.83, -5.63, 27.29], [-7.83, -3.82, 28.81], [-5.89, -2.66, 29.36], [-9.78, -6.57, 8.24], [-7.82, 0.17, 7.51], [-7.82, 1.43, 9.63], [-5.86, 2.78, 9.77], [-5.86, 4.15, 11.72], [-7.82, 0.04, 11.67], [-7.82, 1.44, 13.65], [-5.87, 2.78, 13.65], [-5.87, 4.12, 15.61], [-7.82, 0.0, 15.61], [-7.82, 1.44, 17.56], [-5.87, 2.78, 17.56], [-5.87, 4.12, 19.52], [-7.82, 0.0, 19.52], [-7.82, 1.44, 21.48], [-5.87, 2.78, 21.48], [-5.87, 4.12, 23.43], [-7.82, 0.0, 23.43], [-7.83, 1.44, 25.4], [-5.87, 2.78, 25.39], [-5.9, 4.08, 27.38], [-7.84, 0.03, 27.38], [-7.8, 1.44, 29.39], [-5.89, 2.83, 29.34], [-1.96, -1.01, 8.24], [-3.91, -5.39, 7.51], [-3.91, -4.13, 9.63], [-1.95, -2.78, 9.77], [-1.95, -1.41, 11.72], [-3.91, -5.52, 11.67], [-3.91, -4.12, 13.65], [-1.96, -2.78, 13.65], [-1.96, -1.44, 15.61], [-3.91, -5.56, 15.61], [-3.91, -4.12, 17.56], [-1.96, -2.78, 17.56], [-1.96, -1.44, 19.52], [-3.91, -5.56, 19.52], [-3.91, -4.12, 21.48], [-1.96, -2.78, 21.48], [-1.96, -1.44, 23.43], [-3.91, -5.56, 23.43], [-3.9, -4.09, 25.36], [-1.95, -2.76, 25.39], [-2.01, -1.46, 27.4], [-3.9, -5.63, 27.25], [-4.01, -3.88, 28.84], [-2.04, -2.78, 29.38], [-5.87, -6.57, 8.24], [-3.91, 0.17, 7.51], [-3.91, 1.43, 9.63], [-5.86, -8.34, 9.77], [-5.86, -6.97, 11.72], [-3.91, 0.04, 11.67], [-3.91, 1.44, 13.65], [-5.87, -8.34, 13.65], [-5.87, -7.0, 15.61], [-3.91, 0.0, 15.61], [-3.91, 1.44, 17.56], [-5.87, -8.34, 17.56], [-5.87, -7.0, 19.52], [-3.91, 0.0, 19.52], [-3.91, 1.44, 21.48], [-5.87, -8.34, 21.48], [-5.87, -7.0, 23.43], [-3.91, 0.0, 23.43], [-3.93, 1.4, 25.44], [-5.88, -8.38, 25.35], [-5.86, -7.03, 27.28], [-3.9, 0.05, 27.49], [-3.83, 1.65, 29.4], [-5.8, -8.1, 29.34], [-9.78, -1.01, 8.24], [-3.91, -10.95, 7.51], [-3.91, -9.69, 9.63], [-9.78, -2.78, 9.77], [-9.78, -1.41, 11.72], [-3.91, -11.08, 11.67], [-3.91, -9.68, 13.65], [-9.78, -2.78, 13.65], [-9.78, -1.44, 15.61], [0.0, 0.0, 15.61], [-3.91, -9.68, 17.56], [-9.78, -2.78, 17.56], [-9.78, -1.44, 19.52], [0.0, 0.0, 19.52], [-3.91, -9.68, 21.48], [-9.78, -2.78, 21.48], [-9.78, -1.44, 23.43], [0.0, 0.0, 23.43], [-3.92, -9.71, 25.4], [-9.79, -2.79, 25.37], [-9.73, -1.45, 27.33], [-0.03, -0.03, 27.4], [-3.87, -9.31, 28.94], [-9.72, -2.63, 29.39], [-3.18, 1.65, 52.95], [-3.88, -10.43, 52.91], [-4.02, -10.41, 50.14], [-3.01, 1.64, 50.18], [-3.05, 1.65, 47.05], [-4.03, -10.4, 47.05], [-4.03, -10.4, 44.08], [-3.05, 1.65, 44.08], [-3.05, 1.65, 41.12], [-4.03, -10.4, 41.12], [-4.03, -10.4, 38.15], [-3.05, 1.65, 38.15], [-3.17, 1.6, 35.25], [-3.95, -10.32, 35.04], [-3.83, -10.4, 32.23], [-3.49, 1.07, 31.64], [-5.13, -3.91, 52.95], [-1.92, -4.87, 52.91], [-2.06, -4.85, 50.14], [-4.96, -3.92, 50.18], [-5.01, -3.92, 47.05], [-2.08, -4.84, 47.05], [-2.08, -4.84, 44.08], [-5.01, -3.92, 44.08], [-5.01, -3.92, 41.12], [-2.08, -4.84, 41.12], [-2.08, -4.84, 38.15], [-5.01, -3.92, 38.15], [-5.11, -3.94, 35.1], [-1.88, -4.81, 35.09], [-2.2, -4.85, 32.3], [-5.37, -4.27, 32.29], [-7.09, -0.21, 52.95], [-3.88, -1.16, 52.91], [-4.02, -1.14, 50.14], [-6.92, -0.21, 50.18], [-6.97, -0.21, 47.05], [-4.03, -1.14, 47.05], [-4.03, -1.14, 44.08], [-6.97, -0.21, 44.08], [-6.97, -0.21, 41.12], [-4.03, -1.14, 41.12], [-4.03, -1.14, 38.15], [-6.97, -0.21, 38.15], [-6.93, -0.18, 35.29], [-3.99, -1.16, 35.15], [-3.53, -1.62, 31.67], [-7.47, 0.23, 31.36], [-1.22, -2.06, 52.95], [-5.84, 2.55, 52.91], [-5.98, 2.57, 50.14], [-1.05, -2.06, 50.18], [-1.1, -2.06, 47.05], [-5.99, 2.57, 47.05], [-5.99, 2.57, 44.08], [-1.1, -2.06, 44.08], [-1.1, -2.06, 41.12], [-5.99, 2.57, 41.12], [-5.99, 2.57, 38.15], [-1.1, -2.06, 38.15], [-1.19, -1.99, 35.19], [-5.87, 2.54, 35.27], [-6.04, 2.59, 32.18], [-0.86, -1.86, 32.46], [-9.04, -5.77, 52.95], [-5.84, -6.72, 52.91], [-5.98, -6.7, 50.14], [-8.88, -5.77, 50.18], [-8.92, -5.77, 47.05], [-5.99, -6.7, 47.05], [-5.99, -6.7, 44.08], [-8.92, -5.77, 44.08], [-8.92, -5.77, 41.12], [-5.99, -6.7, 41.12], [-5.99, -6.7, 38.15], [-8.92, -5.77, 38.15], [-8.92, -5.75, 35.13], [-6.0, -6.74, 35.25], [-5.92, -6.91, 32.21], [-9.0, -5.56, 32.25], [-3.18, -7.62, 52.95], [-7.79, -3.01, 52.91], [-7.93, -2.99, 50.14], [-3.01, -7.63, 50.18], [-3.05, -7.62, 47.05], [-7.94, -2.99, 47.05], [-7.94, -2.99, 44.08], [-3.05, -7.62, 44.08], [-3.05, -7.62, 41.12], [-7.94, -2.99, 41.12], [-7.94, -2.99, 38.15], [-3.05, -7.62, 38.15], [-3.16, -7.57, 35.17], [-7.86, -2.98, 35.14], [-7.9, -3.03, 32.25], [-3.18, -7.43, 32.42]], "largest_force_eV_per_A": 0.032}, "notes_on_the_results": {"warnings": ["Spin–orbit coupling may close or invert PbS's gap, so its edges may be out by a few tenths of an eV.", "The comparison with measurements had no search of the whole zone, and took every spin–orbit shift from r²SCAN, so it doesn't test how the edges of PbS are found here."]}, "run_times": ["structure search with the learned potential PET-MAD and D3 (216 atoms): 573 s on 16 vCPUs (AMD EPYC).", "r²SCAN+rVV10 potentials and edges of a bulk crystal in our DFT code, 2 runs (2 to 4 atoms): 5 to 7 s each on 16 vCPUs (AMD EPYC, Intel Xeon).", "HSE06 band edges of a bulk crystal in our DFT code, 2 runs (2 to 4 atoms): 6 to 8 s each on 16 vCPUs (AMD EPYC).", "r²SCAN+rVV10 relaxation of a slab in our DFT code, 5 runs (96 to 216 atoms): 150 to 519 s each on 16 vCPUs (AMD EPYC, Intel Xeon).", "r²SCAN+rVV10 single point of a slab in our DFT code, 5 runs (96 to 216 atoms): 51 to 630 s each on 16 vCPUs (Intel Xeon).", "HSE06 band edges of Ga₂AsP, at listed points and over the zone, in our DFT code (4 atoms): 11 s on 16 vCPUs (Intel Xeon).", "HSE06 band edges of PbS, at listed points and over the zone, in our DFT code (2 atoms): 9 s on 16 vCPUs (AMD EPYC).", "HSE06 band edges of PbS over the zone, without and with spin–orbit coupling, each started from r²SCAN, in our DFT code (2 atoms): 54 s on 16 vCPUs (Intel Xeon)."]}